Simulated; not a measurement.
{"formula": "Rb2Pt3PuS6", "space_group": "Fmmm", "property": "Bader charges", "method": {"name": "r²SCAN+rVV10, with Bader's analysis of the density", "program": "our DFT code", "known_error": "In our tests on over 100 crystals, our DFT code's and VASP's mean charges of an element differed by 0.01 e in the median, and by about 0.3 e at most, in perchlorates, where our DFT code's match a calculation with all the electrons."}, "notes": ["A Bader charge is not an oxidation state: in a salt it's usually smaller, and in an alloy it also counts how the atoms share the space.", "Our own script averages the atoms' charges, and gives any maximum of the density on a bond between two like atoms of a non-metal or metalloid to those atoms.", "The values leave out spin–orbit coupling.", "The remaining notes are on the crystal's structure and ground state.", "A partly filled 5f shell has several states in r²SCAN, and a calculation can end in one that is up to 0.1 eV per atom above the lowest, with another gap and another ranking of the magnetic orders.", "r²SCAN puts the filled 5f levels of plutonium too high and the empty ones too low, so the real gap may be much wider than r²SCAN's.", "The ground state leaves out spin–orbit coupling, which may narrow its gap.", "r²SCAN+rVV10 can choose the wrong magnetic order, or give one to a crystal that really has none."], "caution": "The crystal's structure or ground state is in some doubt; see the notes after the results.", "structure": {"cell": {"a": 9.689, "b": 14.308, "c": 16.8}, "sites": [["Rb", "8f", 0.25, 0.25, 0.25], ["Rb", "8h", 0, 0.1948, 0], ["Pt", "8g", 0.3304, 0, 0], ["Pt", "16n", 0.1641, 0, 0.1595], ["Pu", "8i", 0, 0, 0.3315], ["S", "16m", 0, 0.112, 0.1984], ["S", "32p", 0.1916, 0.1131, 0.3999]], "relaxed_in": "r²SCAN+rVV10", "starting_structure": "a guess, made by putting other elements into another crystal's structure, and relaxing or resizing it with learned potentials"}, "values": {"mean_charges_e": {"Rb": 0.85, "Pt": 0.17, "Pu": 1.87, "S": -0.68}, "mean_basin_volumes_Å3": {"Rb": 26.9, "Pt": 21.2, "Pu": 18.0, "S": 25.9}}, "ground_state": {"method": "r²SCAN+rVV10", "program": "our DFT code", "energy_above_hull_meV_per_atom": 0, "magnetic_order": "antiferromagnetic"}, "notes_on_the_results": {"notes": ["The remaining notes are on the crystal's structure and ground state.", "The ground state's moments on plutonium are the spins alone, without the orbital moments that spin–orbit coupling brings. The real moments on plutonium, and their order, may be quite different, or they may vanish."]}, "run_times": {"this_property": ["Our DFT code, r²SCAN+rVV10 single point with Bader charges (24 atoms, 72 k-points, spin-polarised): 99 s on 16 vCPUs (AMD EPYC)."]}}